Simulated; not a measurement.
{"formula": "BaBeP2O7", "space_group": "P-1", "property": "effective masses", "method": {"name": "r²SCAN without spin–orbit coupling or phonons, as the bare bands' conductivity masses, averaged over each edge's carriers at 300 K", "program": "The DFT code and BoltzTraP2 26.3.1", "known_error": "We have no test on bands as narrow as its holes', whose masses depend strongly on the functional, and whose real carriers often hop as small polarons, while in our tests the electrons' masses of 12 semiconductors were 8% off HSE06's."}, "notes": ["A carrier's mass is the harmonic mean over directions.", "The distance to the next band is the least at one k-point, among the states within 0.1 eV of the edge.", "A density-of-states mass gives the effective density of states at 300 K, and can lie under the conductivity mass where a band isn't parabolic.", "The remaining notes are on the crystal's structure and ground state.", "The gap in r²SCAN is typically 20 to 30% too narrow, by our tests."], "values": {"electron_mass_mₑ": 0.52, "electron_masses_by_direction_mₑ": {"at 19° from c": 0.49, "at 14° from [1−10]": 0.5, "at 18° from [111]": 0.57}, "electron_density_of_states_mass_mₑ": 0.51, "effective_density_of_conduction_states_at_300_K_per_cm3": 9e+18, "conduction_bottom_at": "Γ", "distance_to_the_next_conduction_band_eV": 0.34, "hole_mass_mₑ": 8.0, "hole_masses_by_direction_mₑ": {"at 19° from [110]": 4.4, "at 17° from [1−10]": 8.4, "at 17° from c": 32}, "hole_density_of_states_mass_mₑ": 7.1, "effective_density_of_valence_states_at_300_K_per_cm3": 4.7e+20, "valence_top_at": "Γ", "distance_to_the_next_valence_band_eV": 0.2}, "structure": {"cell": {"a": 5.129, "b": 7.372, "c": 7.504, "alpha": 102.4, "beta": 94.95, "gamma": 95.78}, "sites": [["Ba", "2i", 0.2274, 0.279, 0.4219], ["Be", "2i", 0.2683, 0.0722, 0.8358], ["P", "2i", 0.2354, 0.7779, 0.27], ["P", "2i", 0.3494, 0.7067, 0.8995], ["O", "2i", 0.0065, 0.1157, 0.7183], ["O", "2i", 0.192, 0.8583, 0.8492], ["O", "2i", 0.2191, 0.6471, 0.0695], ["O", "2i", 0.2388, 0.6579, 0.4088], ["O", "2i", 0.3254, 0.5381, 0.7458], ["O", "2i", 0.364, 0.2118, 0.0323], ["O", "2i", 0.487, 0.9165, 0.2948]], "relaxed_in": "r²SCAN", "starting_structure": "a guess, made by putting other elements into another crystal's structure, and relaxing or resizing it with learned potentials"}, "ground_state": {"method": "r²SCAN", "program": "dft", "energy_above_hull_meV_per_atom": 1, "magnetic_order": "none"}, "run_times": {"this_property": ["r²SCAN single point with band energies, 5 runs (22 atoms, 36 k-points): from 10 s (bands at 238 k-points) to 27 s (bands at 320 k-points) on 16 vCPUs, summing to 83 s.", "BoltzTraP2, band interpolation and Boltzmann transport (22 atoms, 6 bands, 604 irreducible k-points): 7 s on 4 vCPUs (Intel Xeon).", "Together these used 23 vCPU-minutes."]}}